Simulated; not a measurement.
{"series": "Adsorption of compounds of Al on bare anatase TiO₂(001)", "what_changes": "the ligands", "about": "These values are gathered from the members' own records, and the series may have further members that aren't given here. A pair of members is compared in the methods that have both. The methods disagree on it if two put it in opposite orders, each by more than any stated margin, and it's otherwise too close to tell if one is within that margin. Signs are counted likewise. A percentage is null where the mean size is within the margin. Agreement between methods doesn't show that they're right.", "quantities": [{"quantity": "adsorption energy, in eV", "methods_and_checks": ["Plane-wave PAW DFT, with one adsorbate in a periodic slab's cell. A learned potential proposed the poses, r²SCAN+rVV10 relaxed the best, and the other functionals took its lowest structure, which they relaxed again on metals and left as it was elsewhere, so another form may be lower in them. Each value is for the lowest structure found in which the adsorbate stays whole, counted from the clean slab and the free adsorbate, and is negative for binding. A member that reacted in every start, or in effect in its lowest structure, is missing. Reactions weren't searched for and no barrier was calculated, so a member with no remark on a lower product may be only metastable too. Members can also differ in their cell, as each one's coverage shows, and unlike surfaces in their slab's thickness and in how fully they're ended."], "members": [{"member": "AlCl3", "note": "0.8 per nm²; Cl bonded to the surface's Ti at 2.34 Å, with 2 Al–Cl bonds much stretched, with 2 Ti–O bonds of the slab opened; counted from a metastable form of the clean slab; counted from the monomer, though its vapour can be largely dimers; its class is unchecked against measurements; its own record has a doubt", "r²SCAN+rVV10": -4.49, "rev-vdW-DF2": -3.96, "RPBE-D3": -3.7, "HSE06-D3": -4.83, "ωB97M-V": -4.44}, {"member": "AlMe2Cl", "note": "0.8 per nm²; C bonded to the surface's Ti at 2.20 Å; counted from a metastable form of the clean slab; counted from the monomer, though its vapour can be largely dimers; the search also met a lower product of a reaction, at -4.09 eV in r²SCAN+rVV10; its class is unchecked against measurements", "r²SCAN+rVV10": -3.19, "rev-vdW-DF2": -2.54, "RPBE-D3": -2.31, "HSE06-D3": -3.35, "ωB97M-V": -3.11}, {"member": "AlMe3", "note": "0.8 per nm²; C bonded to the surface's Ti at 2.15 Å, with 1 Ti–O bond of the slab opened; counted from a metastable form of the clean slab; counted from the monomer, though its vapour can be largely dimers; the search also met a lower product of a reaction, at -4.05 eV in r²SCAN+rVV10; its class is unchecked against measurements", "r²SCAN+rVV10": -2.48, "rev-vdW-DF2": -2.12, "RPBE-D3": -2.13, "HSE06-D3": -2.73, "ωB97M-V": -2.47}], "agreement": {"margin": 0.05, "all methods": {"on_each_member's_sign": {"agree": 3, "disagree": 0}, "on_each_pair's_order": {"agree": 3, "disagree": 0}}, "rev-vdW-DF2 against r²SCAN+rVV10": {"on_each_member's_sign": {"agree": 3, "disagree": 0}, "on_each_pair's_order": {"agree": 3, "disagree": 0}, "mean_difference": 0.513, "mean_absolute_difference_as_percent_of_the_mean_size": 15.2, "mean_absolute_difference_in_changes_between_members_as_percent_of_their_mean_size": 14.4}, "RPBE-D3 against r²SCAN+rVV10": {"on_each_member's_sign": {"agree": 3, "disagree": 0}, "on_each_pair's_order": {"agree": 3, "disagree": 0}, "mean_difference": 0.673, "mean_absolute_difference_as_percent_of_the_mean_size": 19.9, "mean_absolute_difference_in_changes_between_members_as_percent_of_their_mean_size": 26.4}, "HSE06-D3 against r²SCAN+rVV10": {"on_each_member's_sign": {"agree": 3, "disagree": 0}, "on_each_pair's_order": {"agree": 3, "disagree": 0}, "mean_difference": -0.25, "mean_absolute_difference_as_percent_of_the_mean_size": 7.4, "mean_absolute_difference_in_changes_between_members_as_percent_of_their_mean_size": 9.0}, "ωB97M-V against r²SCAN+rVV10": {"on_each_member's_sign": {"agree": 3, "disagree": 0}, "on_each_pair's_order": {"agree": 3, "disagree": 0}, "mean_difference": 0.0467, "mean_absolute_difference_as_percent_of_the_mean_size": 1.4, "mean_absolute_difference_in_changes_between_members_as_percent_of_their_mean_size": 3.5}}}]}